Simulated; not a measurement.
{"formula": "LiAc4AgO8", "space_group": "Cmmm", "property": "Bader charges", "method": {"name": "r²SCAN, with Bader's analysis of the density", "program": "our DFT code", "known_error": "In our tests on over 100 crystals, our DFT code's and VASP's mean charges of an element differed by 0.01 e in the median, and by about 0.3 e at most, in perchlorates, where our DFT code's match a calculation with all the electrons."}, "notes": ["Sites are numbered by element in the order of the structure's list, and are given only where an element's atoms differ by 0.05 e or more.", "A Bader charge is not an oxidation state: in a salt it's usually smaller, and in an alloy it also counts how the atoms share the space.", "Our own script averages the atoms' charges, and gives any maximum of the density on a bond between two like atoms of a non-metal or metalloid to those atoms.", "The values leave out spin–orbit coupling.", "The remaining notes are on the crystal's structure and ground state.", "In our tests on oxides and fluorides of Cu or Ag that is beyond divalent, the gap in r²SCAN was typically 45 to 65% narrower than HSE06's, which may itself be too wide."], "structure": {"cell": {"a": 5.91, "b": 12.994, "c": 5.91}, "sites": [["Li", "2a", 0, 0, 0], ["Ag", "2c", 0.5, 0, 0.5], ["Ac", "4i", 0, 0.3524, 0], ["Ac", "4j", 0, 0.148, 0.5], ["O", "8m", 0.25, 0.25, 0.2494], ["O", "8o", 0.2564, 0, 0.2566]], "relaxed_in": "r²SCAN", "starting_structure": "a guess, made by putting other elements into another crystal's structure, and relaxing or resizing it with learned potentials"}, "values": {"mean_charges_e": {"Li": 0.91, "Ag": 1.0, "Ac": 2.23, "O": -1.36}, "charges_of_unlike_sites_e": {"O1": -1.45, "O2": -1.26}, "mean_basin_volumes_Å3": {"Li": 4.0, "Ag": 16.6, "Ac": 21.4, "O": 15.1}}, "ground_state": {"method": "r²SCAN", "program": "our DFT code", "energy_above_hull_meV_per_atom": 0, "magnetic_order": "none"}, "run_times": {"this_property": ["Our DFT code, r²SCAN single point with Bader charges (14 atoms, 200 k-points): 33 s on 4 vCPUs (Intel Xeon)."]}}